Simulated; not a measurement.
{"material": "R-3c AlF₃(10-14) on F-43m InP(110)", "family": "junctions of semiconductors and insulators", "design": {"substrate": "InP", "film": "AlF3", "fit": 1}, "method": "One abrupt interface between two stoichiometric slabs in vacuum, at 0 K, with the film strained to the substrate. Indices are on the axes of each space group's standard setting. Each crystal was relaxed beforehand in r²SCAN+rVV10 in VASP. The learned potential PET-MAD ranked its faces and endings, and with D3 chose the arrangement, and but for magnetic metals and some other magnets set the film's thinning and inner displacements and each slab's far face, which DFT holds as they are. r²SCAN+rVV10 in our DFT code (PAW, 480 eV, dipole correction) relaxed up to 6 Å on each side of the interface, and the same atoms of each slab alone, for up to three pairs of endings. The values are those of the pair with the highest work of separation less the cost of its two cuts, which is the potential's less what the bare slabs gain in DFT. Band edges are those of the unstrained bulk crystals in HSE06, plus any spin–orbit shift from r²SCAN in VASP, lined up by the atoms' potentials in each slab's middle, and followed to the interface along any field there.", "check_against_measurements": {"summary": "The valence offsets were compared with published measurements on 103 pairs, whatever face was measured, and the conduction offsets on 40, many of them derived from measured gaps. They were 0.91 and 0.93 eV off (root mean square). Half of the valence offsets were within 0.38 eV, but 19 missed by over 1 eV, and the worst by 3.9 eV. Sorted afterwards, those with a face that is said to be made neutral by a partly filled plane, or with a warning of a field, did no better than predicting no change, and those with a gap of over 6 eV were about 1.2 eV off. The work and the dipole are unchecked. About a fifth of the library was added after this comparison: most of its magnets, ordered alloys and semimetals, every crystal of over 24 atoms, and those with Pr, Nd or a noble gas.", "properties": {"valence offset": {"bar": "missed, with a mean error in a change of 0.92 eV, against a bar of 0.35 and 1.76 for predicting no change", "least_change_taken_as_resolved": "0.95 eV"}, "conduction offset": {"bar": "missed, with a mean error in a change of 0.70 eV, against a bar of 0.35 and 1.42 for predicting no change", "least_change_taken_as_resolved": "0.95 eV"}}}, "known_limit": "Our DFT code often warns that a k-mesh, which is shifted off Γ, lacks the crystal's symmetry. For 107 bulk crystals with that warning, the HSE06 gaps were within 0.1 eV of VASP's. Its effect on the slabs is untested.", "warnings": ["Nothing tests how far the two crystals would react in time, or whether this interface could be grown. Other faces, endings or oxygen contents can give very different values."], "caution": "Some of these results are doubtful; see the notes after them.", "substrate": {"formula": "InP", "space_group": "F-43m", "lattice_lengths_A": [5.886, 5.886, 5.886], "face": "(110)", "cells_in_the_ending": 1, "outer_planes_before_relaxing": "InP, InP at 2.1 Å", "on_the_relaxed_bare_face": "each element's outermost atom lies at a depth of 0.0 Å for P and 0.7 Å for In", "hse06_gap_eV": 1.38, "r2scan_rvv10_gap_without_spin_orbit_coupling_eV": 1.06, "spin_orbit_coupling_included": true, "bare_ionisation_energy_eV": 5.62, "bare_electron_affinity_eV": 4.23}, "film": {"formula": "AlF3", "space_group": "R-3c", "lattice_lengths_A": [4.795, 4.795, 12.48], "face": "(10-14)", "cells_in_the_ending": 1, "outer_planes_before_relaxing": "F₂, Al₂F₂ at 1.0 Å, F₂ at 2.0 Å, F₂ at 2.5 Å", "on_the_relaxed_bare_face": "each element's outermost atom lies at a depth of 0.0 Å for F and 1.4 Å for Al", "note": "The lattice lengths are the unstrained crystal's, and the bare levels the strained film's.", "hse06_gap_eV": 10.75, "r2scan_rvv10_gap_without_spin_orbit_coupling_eV": 9.22, "spin_orbit_coupling_included": false, "bare_ionisation_energy_eV": 14.09, "bare_electron_affinity_eV": 3.35}, "fit": "3 cells of AlF₃(10-14) on 4 of InP(110), with [3-2-1-1] along [1-10], in 98.0 Å² and 280 atoms; the film is strained by +0.2% and −1.9% in the plane and −0.2% along its normal", "values": {"valence_offset_eV": -6.6, "conduction_offset_eV": 2.77, "work_of_separation_J_per_m2": 0.74, "shortest_distance_across_A": 2.2, "interface_dipole_eV": 1.88, "alignment": "straddling (type I), with the lower conduction edge in InP and the higher valence edge in InP"}, "standard_errors": {"valence_offset_eV": 0.07, "conduction_offset_eV": 0.07, "interface_dipole_eV": 0.04, "shortest_distance_across_A": 0.01}, "definitions": {"valence_offset_eV": "The film's valence edge less the substrate's.", "conduction_offset_eV": "The film's conduction edge less the substrate's.", "work_of_separation_J_per_m2": "The energy to part the interface into two relaxed slabs, with the film still strained.", "shortest_distance_across_A": "The shortest distance between an atom of the substrate and one of the film.", "interface_dipole_eV": "How far joining raises the film's levels against the substrate's, from where a common vacuum level puts them.", "standard_errors": "Rough allowances for tied endings, a field in a slab, charge in r²SCAN's bands or a semimetal's gap on the k-mesh. They aren't statistical, and leave out the method's own error."}, "search": ["the learned potential PET-MAD, with D3's dispersion, relaxed 48 placings of 3 pairs of endings, and has a work of separation of 0.77 J/m² for this one", "InP ends, before relaxing and in one cell of its face, in InP, InP at 2.1 Å", "AlF₃ ends, before relaxing and in one cell of its face, in F₂, Al₂F₂ at 1.0 Å, F₂ at 2.0 Å, F₂ at 2.5 Å"], "other_endings": ["in the same DFT with AlF₃ ending in F, F at 0.5 Å, Al₂F₂ at 1.5 Å, F₂ at 2.5 Å (the cut goes through a plane of F₂, and leaves it partly filled, with F), which ranks 0.01 J/m² behind: valence offset −6.46 eV, conduction offset +2.91 eV, dipole +1.96 eV and work of separation 0.74 J/m², with a bare ionisation energy of 14.04 eV for AlF₃ and F–In nearest across (its joined cell's furthest atom, of F, moved 3.01 Å; less sure, for a rearranged joined cell and a rearranged bare slab)", "in the same DFT with AlF₃ ending in F₂, Al₂F₂ at 1.5 Å, F₂ at 2.5 Å, F₂ at 3.0 Å, which ranks 0.07 J/m² behind: valence offset −6.10 eV, conduction offset +3.27 eV, dipole +2.34 eV and work of separation 0.67 J/m², with a bare ionisation energy of 14.06 eV for AlF₃ and F–In nearest across (its joined cell's furthest atom, of F, moved 2.19 Å; less sure, for a rearranged joined cell and a rearranged bare slab)", "another pair of endings ties with the first, in this ranking or in the potential's alone, so its values could have come first"], "bonding": "shortest distance across 2.20 Å (F–In, the film's atom first); contacts within 1.17 times their covalent radii and 0.7 Å of both atoms' shortest: F–In 4.1 per nm² at 2.20–2.29 Å, Al–P 2.0 per nm² at 2.52–2.55 Å", "structure": {"cell_A": [[8.324, 0.0, 0.0], [0.0, 11.772, 0.0], [0.0, 0.0, 56.0]], "symbols": "In P In P In P In P In P In P In P In P In P In P In P In P In P In P In P In P In P In P In P In P In P In P In P In P In P In P In P In P In P In P In P In P In P In P In P In P In P In P In P In P In P In P In P In P F F Al Al F F F F F F Al Al F F F F F F Al Al F F F F F F Al Al F F F F F F Al Al F F F F F F Al Al F F F F F F Al Al F F F F F F Al Al F F F F F F Al Al F F F F F F Al Al F F F F F F Al Al F F F F F F Al Al F F F F F F Al Al F F F F F F Al Al F F F F F F Al Al F F F F F F Al Al F F F F F F Al Al F F F F F F Al Al F F F F F F Al Al F F F F F F Al Al F F F F F F Al Al F F F F F F Al Al F F F F F F Al Al F F F F F F Al Al F F F F", "substrate_atoms": 88, "positions_from_the_learned_potential_A": [[8.32, 11.35, 7.4], [2.08, 4.23, 6.73], [2.08, 2.93, 8.96], [0.0, 1.47, 9.06], [0.0, 11.75, 11.15], [2.08, 4.38, 11.09], [2.08, 2.94, 13.2], [0.0, 1.47, 13.2], [0.0, 0.0, 15.28], [2.08, 4.41, 15.28], [2.08, 2.94, 17.36], [0.0, 1.47, 17.36], [0.0, 0.0, 19.44], [2.08, 4.41, 19.44], [2.08, 2.94, 21.52], [0.0, 1.47, 21.52], [0.02, 11.71, 23.55], [2.06, 4.39, 23.62], [2.09, 2.89, 25.73], [8.31, 1.49, 25.54], [8.07, 11.59, 27.38], [2.23, 4.29, 27.83], [8.32, 5.47, 7.4], [2.08, 10.12, 6.73], [2.08, 8.82, 8.96], [0.0, 7.35, 9.06], [0.0, 5.87, 11.15], [2.08, 10.27, 11.09], [2.08, 8.83, 13.2], [0.0, 7.36, 13.2], [0.0, 5.89, 15.28], [2.08, 10.3, 15.28], [2.08, 8.83, 17.36], [0.0, 7.36, 17.36], [0.0, 5.89, 19.44], [2.08, 10.3, 19.44], [2.08, 8.83, 21.52], [0.0, 7.36, 21.52], [8.32, 5.89, 23.61], [2.09, 10.22, 23.67], [2.01, 8.79, 25.89], [8.29, 7.32, 25.71], [0.06, 5.65, 27.64], [1.91, 10.45, 27.87], [4.16, 11.35, 7.4], [6.24, 4.23, 6.73], [6.25, 2.93, 8.96], [4.16, 1.47, 9.06], [4.16, 11.75, 11.15], [6.24, 4.38, 11.09], [6.24, 2.94, 13.2], [4.16, 1.47, 13.2], [4.16, 0.0, 15.28], [6.24, 4.41, 15.28], [6.24, 2.94, 17.36], [4.16, 1.47, 17.36], [4.16, 0.0, 19.44], [6.24, 4.41, 19.44], [6.24, 2.94, 21.52], [4.16, 1.47, 21.52], [4.17, 11.7, 23.54], [6.22, 4.43, 23.59], [6.29, 2.98, 25.71], [4.2, 1.52, 25.52], [4.06, 11.55, 27.28], [6.37, 4.16, 27.96], [4.16, 5.47, 7.4], [6.24, 10.12, 6.73], [6.25, 8.82, 8.96], [4.16, 7.35, 9.06], [4.16, 5.87, 11.15], [6.24, 10.27, 11.09], [6.24, 8.83, 13.2], [4.16, 7.36, 13.2], [4.16, 5.89, 15.28], [6.24, 10.3, 15.28], [6.24, 8.83, 17.36], [4.16, 7.36, 17.36], [4.16, 5.89, 19.44], [6.24, 10.3, 19.44], [6.24, 8.83, 21.52], [4.16, 7.36, 21.52], [4.12, 5.88, 23.57], [6.26, 10.24, 23.63], [6.22, 8.81, 25.8], [4.14, 7.37, 25.63], [4.34, 5.52, 27.31], [6.08, 10.21, 27.92], [2.18, 0.41, 49.24], [6.77, 11.54, 49.27], [6.98, 10.79, 47.81], [1.51, 0.88, 47.81], [0.39, 11.26, 47.72], [2.52, 2.37, 47.73], [0.25, 1.86, 46.95], [7.49, 9.29, 46.95], [6.69, 11.75, 46.35], [2.31, 0.29, 46.34], [2.72, 10.61, 45.39], [8.24, 8.7, 45.39], [1.64, 3.32, 45.36], [1.01, 10.11, 45.37], [7.04, 9.62, 44.42], [0.42, 1.33, 44.42], [2.39, 11.56, 43.87], [6.26, 0.22, 43.88], [6.74, 10.54, 42.9], [1.19, 0.73, 42.9], [0.11, 11.08, 42.89], [2.27, 2.15, 42.9], [0.0, 1.66, 41.9], [7.21, 9.11, 41.9], [6.42, 11.5, 41.4], [1.98, 0.12, 41.4], [2.46, 10.46, 40.41], [8.01, 8.5, 40.41], [1.38, 3.15, 40.4], [0.76, 9.92, 40.41], [6.83, 9.42, 39.41], [0.16, 1.18, 39.41], [2.14, 11.42, 38.91], [6.03, 0.04, 38.91], [6.51, 10.38, 37.92], [0.96, 0.57, 37.92], [8.2, 10.92, 37.91], [2.04, 1.99, 37.92], [8.1, 1.5, 36.92], [6.98, 8.95, 36.92], [6.19, 11.34, 36.42], [1.76, 11.73, 36.42], [2.23, 10.3, 35.43], [7.78, 8.34, 35.43], [1.15, 2.99, 35.42], [0.54, 9.76, 35.43], [3.82, 1.44, 34.4], [8.27, 1.03, 34.36], [1.93, 11.23, 33.89], [5.81, 11.65, 33.9], [6.27, 10.21, 32.92], [0.76, 0.34, 32.86], [7.98, 10.72, 32.88], [1.77, 1.81, 32.87], [7.88, 1.25, 31.84], [3.87, 0.92, 31.96], [5.95, 11.16, 31.38], [1.52, 11.47, 31.29], [2.03, 9.86, 30.37], [4.67, 0.29, 30.57], [0.81, 2.89, 30.32], [0.22, 9.57, 30.37], [3.93, 0.95, 29.17], [7.83, 1.21, 29.11], [4.95, 8.26, 49.24], [1.22, 7.62, 49.27], [1.43, 6.87, 47.81], [4.28, 8.73, 47.81], [3.16, 7.34, 47.72], [5.29, 10.21, 47.73], [3.03, 9.7, 46.95], [1.94, 5.36, 46.95], [1.14, 7.83, 46.35], [5.09, 8.14, 46.34], [5.5, 6.69, 45.39], [2.69, 4.77, 45.39], [4.42, 11.17, 45.36], [3.78, 6.19, 45.37], [1.49, 5.69, 44.42], [3.19, 9.18, 44.42], [5.17, 7.64, 43.87], [0.71, 8.07, 43.88], [1.19, 6.62, 42.9], [3.96, 8.58, 42.9], [2.88, 7.16, 42.89], [5.04, 10.0, 42.9], [2.78, 9.51, 41.9], [1.66, 5.19, 41.9], [0.87, 7.57, 41.4], [4.76, 7.97, 41.4], [5.23, 6.54, 40.41], [2.46, 4.58, 40.41], [4.16, 11.0, 40.4], [3.54, 5.99, 40.41], [1.28, 5.5, 39.41], [2.93, 9.03, 39.41], [4.92, 7.49, 38.91], [0.48, 7.89, 38.91], [0.96, 6.46, 37.92], [3.73, 8.42, 37.92], [2.65, 7.0, 37.91], [4.81, 9.84, 37.92], [2.55, 9.34, 36.92], [1.43, 5.03, 36.92], [0.64, 7.41, 36.42], [4.53, 7.81, 36.42], [5.01, 6.38, 35.43], [2.23, 4.41, 35.43], [3.93, 10.84, 35.42], [3.31, 5.83, 35.43], [6.61, 9.24, 34.38], [2.7, 8.83, 34.51], [4.69, 7.34, 33.93], [0.25, 7.71, 33.93], [0.75, 6.26, 33.0], [3.45, 8.3, 33.02], [2.45, 6.82, 32.97], [4.56, 9.71, 32.98], [2.25, 9.24, 32.08], [6.69, 8.83, 31.78], [0.47, 7.25, 31.52], [4.28, 7.77, 31.52], [4.7, 6.4, 30.6], [7.67, 8.04, 30.48], [3.73, 10.56, 30.43], [3.11, 5.63, 30.45], [7.94, 7.63, 28.84], [2.39, 8.3, 29.79], [7.73, 4.34, 49.24], [4.0, 3.7, 49.27], [4.21, 2.94, 47.81], [7.06, 4.81, 47.81], [5.94, 3.41, 47.72], [8.07, 6.29, 47.73], [5.8, 5.78, 46.95], [4.71, 1.44, 46.95], [3.91, 3.9, 46.35], [7.86, 4.22, 46.34], [8.27, 2.77, 45.39], [5.46, 0.85, 45.39], [7.19, 7.25, 45.36], [6.56, 2.26, 45.37], [4.27, 1.77, 44.42], [5.96, 5.25, 44.42], [7.94, 3.71, 43.87], [3.48, 4.15, 43.88], [3.96, 2.69, 42.9], [6.74, 4.66, 42.9], [5.66, 3.24, 42.89], [7.82, 6.07, 42.9], [5.55, 5.58, 41.9], [4.43, 1.26, 41.9], [3.64, 3.65, 41.4], [7.53, 4.04, 41.4], [8.01, 2.61, 40.41], [5.23, 0.65, 40.41], [6.93, 7.08, 40.4], [6.31, 2.07, 40.41], [4.05, 1.58, 39.41], [5.71, 5.11, 39.41], [7.69, 3.57, 38.91], [3.26, 3.96, 38.91], [3.73, 2.53, 37.92], [6.51, 4.49, 37.92], [5.43, 3.07, 37.91], [7.59, 5.91, 37.92], [5.33, 5.42, 36.92], [4.21, 1.1, 36.92], [3.41, 3.49, 36.42], [7.31, 3.88, 36.42], [7.78, 2.45, 35.43], [5.0, 0.49, 35.43], [6.7, 6.92, 35.42], [6.09, 1.91, 35.43], [1.01, 5.34, 34.49], [5.46, 4.95, 34.39], [7.44, 3.38, 33.89], [3.0, 3.83, 33.89], [3.44, 2.41, 32.9], [6.27, 4.32, 32.92], [5.15, 2.92, 32.86], [7.36, 5.72, 32.9], [5.07, 5.22, 31.86], [1.26, 4.8, 32.07], [3.1, 3.26, 31.29], [7.01, 3.7, 31.36], [7.49, 2.25, 30.45], [1.86, 4.33, 30.41], [6.44, 6.74, 30.57], [5.8, 1.7, 30.47], [0.56, 5.39, 29.84], [4.63, 6.91, 28.97]], "relaxed_positions_A": [[8.32, 11.35, 7.4], [2.08, 4.23, 6.73], [2.08, 2.93, 8.96], [0.0, 1.47, 9.06], [0.0, 11.75, 11.15], [2.08, 4.38, 11.09], [2.08, 2.94, 13.2], [0.0, 1.47, 13.2], [0.0, 0.0, 15.28], [2.08, 4.41, 15.28], [2.08, 2.94, 17.36], [0.0, 1.47, 17.36], [0.0, 0.0, 19.44], [2.08, 4.41, 19.44], [2.08, 2.94, 21.52], [0.0, 1.47, 21.52], [0.02, 11.7, 23.54], [2.06, 4.39, 23.64], [2.09, 2.87, 25.72], [8.31, 1.47, 25.55], [8.06, 11.57, 27.39], [2.24, 4.25, 27.85], [8.32, 5.47, 7.4], [2.08, 10.12, 6.73], [2.08, 8.82, 8.96], [0.0, 7.35, 9.06], [0.0, 5.87, 11.15], [2.08, 10.27, 11.09], [2.08, 8.83, 13.2], [0.0, 7.36, 13.2], [0.0, 5.89, 15.28], [2.08, 10.3, 15.28], [2.08, 8.83, 17.36], [0.0, 7.36, 17.36], [0.0, 5.89, 19.44], [2.08, 10.3, 19.44], [2.08, 8.83, 21.52], [0.0, 7.36, 21.52], [8.32, 5.89, 23.59], [2.09, 10.21, 23.69], [2.02, 8.78, 25.9], [8.28, 7.32, 25.71], [0.08, 5.63, 27.61], [1.92, 10.44, 27.87], [4.16, 11.35, 7.4], [6.24, 4.23, 6.73], [6.25, 2.93, 8.96], [4.16, 1.47, 9.06], [4.16, 11.75, 11.15], [6.24, 4.38, 11.09], [6.24, 2.94, 13.2], [4.16, 1.47, 13.2], [4.16, 0.0, 15.28], [6.24, 4.41, 15.28], [6.24, 2.94, 17.36], [4.16, 1.47, 17.36], [4.16, 0.0, 19.44], [6.24, 4.41, 19.44], [6.24, 2.94, 21.52], [4.16, 1.47, 21.52], [4.17, 11.7, 23.53], [6.23, 4.43, 23.61], [6.3, 2.98, 25.73], [4.21, 1.52, 25.51], [4.07, 11.56, 27.27], [6.39, 4.14, 28.01], [4.16, 5.47, 7.4], [6.24, 10.12, 6.73], [6.25, 8.82, 8.96], [4.16, 7.35, 9.06], [4.16, 5.87, 11.15], [6.24, 10.27, 11.09], [6.24, 8.83, 13.2], [4.16, 7.36, 13.2], [4.16, 5.89, 15.28], [6.24, 10.3, 15.28], [6.24, 8.83, 17.36], [4.16, 7.36, 17.36], [4.16, 5.89, 19.44], [6.24, 10.3, 19.44], [6.24, 8.83, 21.52], [4.16, 7.36, 21.52], [4.13, 5.88, 23.56], [6.26, 10.24, 23.65], [6.21, 8.82, 25.83], [4.14, 7.35, 25.64], [4.35, 5.49, 27.3], [6.06, 10.2, 28.01], [2.17, 0.42, 49.21], [6.77, 11.55, 49.24], [6.98, 10.8, 47.79], [1.5, 0.9, 47.78], [0.39, 11.27, 47.7], [2.51, 2.38, 47.7], [0.25, 1.87, 46.92], [7.48, 9.3, 46.92], [6.69, 11.76, 46.32], [2.31, 0.3, 46.31], [2.72, 10.62, 45.36], [8.24, 8.71, 45.36], [1.64, 3.33, 45.34], [1.0, 10.12, 45.34], [7.04, 9.63, 44.39], [0.41, 1.34, 44.39], [2.39, 11.57, 43.84], [6.25, 0.23, 43.85], [6.73, 10.55, 42.87], [1.18, 0.74, 42.87], [0.11, 11.09, 42.86], [2.26, 2.16, 42.87], [0.0, 1.67, 41.87], [7.21, 9.12, 41.87], [6.41, 11.51, 41.37], [1.98, 0.13, 41.37], [2.46, 10.47, 40.38], [8.01, 8.51, 40.38], [1.38, 3.17, 40.37], [0.76, 9.93, 40.38], [6.82, 9.44, 39.38], [0.16, 1.19, 39.38], [2.14, 11.43, 38.88], [6.03, 0.05, 38.88], [6.5, 10.39, 37.89], [0.95, 0.58, 37.89], [8.2, 10.93, 37.88], [2.03, 2.0, 37.89], [8.1, 1.51, 36.89], [6.98, 8.96, 36.89], [6.18, 11.35, 36.4], [1.75, 11.74, 36.39], [2.23, 10.31, 35.4], [7.78, 8.35, 35.4], [1.15, 3.0, 35.4], [0.53, 9.77, 35.4], [3.82, 1.45, 34.38], [8.26, 1.05, 34.34], [1.91, 11.25, 33.89], [5.81, 11.66, 33.9], [6.27, 10.22, 32.89], [0.75, 0.35, 32.82], [7.97, 10.73, 32.88], [1.77, 1.82, 32.86], [7.88, 1.27, 31.82], [3.88, 0.93, 31.93], [5.94, 11.18, 31.38], [1.52, 11.49, 31.28], [2.03, 9.86, 30.32], [4.67, 0.29, 30.53], [0.8, 2.91, 30.33], [0.22, 9.58, 30.37], [3.87, 0.97, 29.18], [7.87, 1.21, 29.11], [4.95, 8.27, 49.21], [1.22, 7.63, 49.24], [1.43, 6.88, 47.79], [4.28, 8.74, 47.78], [3.16, 7.35, 47.7], [5.29, 10.22, 47.7], [3.02, 9.72, 46.92], [1.93, 5.37, 46.92], [1.14, 7.84, 46.32], [5.08, 8.15, 46.31], [5.49, 6.7, 45.36], [2.69, 4.78, 45.36], [4.42, 11.18, 45.34], [3.78, 6.2, 45.34], [1.49, 5.7, 44.39], [3.19, 9.19, 44.39], [5.16, 7.65, 43.84], [0.7, 8.08, 43.85], [1.18, 6.63, 42.87], [3.96, 8.59, 42.87], [2.88, 7.17, 42.86], [5.04, 10.01, 42.87], [2.78, 9.52, 41.87], [1.66, 5.2, 41.87], [0.86, 7.58, 41.37], [4.76, 7.98, 41.37], [5.23, 6.55, 40.38], [2.46, 4.59, 40.38], [4.15, 11.01, 40.37], [3.54, 6.0, 40.38], [1.27, 5.51, 39.38], [2.93, 9.04, 39.38], [4.91, 7.5, 38.88], [0.48, 7.9, 38.88], [0.95, 6.47, 37.89], [3.73, 8.43, 37.89], [2.65, 7.01, 37.88], [4.81, 9.85, 37.89], [2.55, 9.35, 36.89], [1.43, 5.04, 36.89], [0.64, 7.42, 36.4], [4.53, 7.82, 36.39], [5.0, 6.39, 35.4], [2.23, 4.42, 35.4], [3.92, 10.85, 35.4], [3.31, 5.84, 35.4], [6.61, 9.25, 34.37], [2.7, 8.85, 34.49], [4.68, 7.36, 33.92], [0.25, 7.71, 33.92], [0.75, 6.26, 32.96], [3.45, 8.32, 32.98], [2.44, 6.84, 32.97], [4.57, 9.72, 32.97], [2.25, 9.26, 32.07], [6.69, 8.84, 31.78], [0.46, 7.27, 31.51], [4.29, 7.78, 31.5], [4.7, 6.41, 30.57], [7.66, 8.06, 30.45], [3.73, 10.56, 30.44], [3.12, 5.63, 30.45], [7.96, 7.65, 28.83], [2.38, 8.27, 29.82], [7.72, 4.35, 49.21], [3.99, 3.71, 49.24], [4.21, 2.95, 47.79], [7.05, 4.82, 47.78], [5.94, 3.42, 47.7], [8.06, 6.3, 47.7], [5.8, 5.79, 46.92], [4.71, 1.45, 46.92], [3.91, 3.91, 46.32], [7.86, 4.23, 46.31], [8.27, 2.78, 45.36], [5.46, 0.86, 45.36], [7.19, 7.26, 45.34], [6.55, 2.27, 45.34], [4.27, 1.78, 44.39], [5.96, 5.26, 44.39], [7.94, 3.72, 43.84], [3.48, 4.16, 43.85], [3.96, 2.71, 42.87], [6.73, 4.67, 42.87], [5.65, 3.25, 42.86], [7.81, 6.09, 42.87], [5.55, 5.59, 41.87], [4.43, 1.28, 41.87], [3.64, 3.66, 41.37], [7.53, 4.05, 41.37], [8.01, 2.62, 40.38], [5.23, 0.66, 40.38], [6.93, 7.09, 40.37], [6.31, 2.08, 40.38], [4.05, 1.59, 39.38], [5.7, 5.12, 39.38], [7.69, 3.58, 38.88], [3.25, 3.97, 38.88], [3.73, 2.54, 37.89], [6.5, 4.51, 37.89], [5.43, 3.08, 37.88], [7.58, 5.92, 37.89], [5.32, 5.43, 36.89], [4.2, 1.11, 36.89], [3.41, 3.5, 36.4], [7.3, 3.89, 36.39], [7.78, 2.46, 35.4], [5.0, 0.5, 35.4], [6.7, 6.93, 35.4], [6.08, 1.92, 35.4], [1.02, 5.36, 34.47], [5.46, 4.97, 34.37], [7.43, 3.4, 33.89], [2.99, 3.82, 33.88], [3.44, 2.42, 32.87], [6.26, 4.33, 32.89], [5.14, 2.94, 32.86], [7.36, 5.72, 32.89], [5.07, 5.24, 31.85], [1.28, 4.82, 32.05], [3.09, 3.27, 31.29], [7.0, 3.69, 31.36], [7.48, 2.27, 30.4], [1.85, 4.35, 30.37], [6.44, 6.76, 30.55], [5.81, 1.68, 30.42], [0.54, 5.4, 29.84], [4.63, 6.93, 28.95]], "largest_force_eV_per_A": 0.077}, "notes_on_the_results": {"warnings": ["The joined cell has rearranged, moving an atom of F in AlF₃ by 2.3 Å, and another search could end elsewhere."]}, "run_times": ["structure search with the learned potential PET-MAD and D3 (280 atoms): 1,385 s on 16 vCPUs (AMD EPYC).", "r²SCAN+rVV10 potentials and edges of a bulk crystal in our DFT code, 2 runs (2 to 8 atoms): 9 to 13 s each on 16 vCPUs (AMD EPYC, Intel Xeon).", "HSE06 band edges of a bulk crystal in our DFT code, 2 runs (2 to 8 atoms): 10 to 19 s each on 16 vCPUs (Intel Xeon).", "r²SCAN+rVV10 relaxation of a slab in our DFT code, 7 runs (88 to 280 atoms): 65 to 1,167 s each on 16 vCPUs (AMD EPYC, Intel Xeon).", "r²SCAN+rVV10 single point of a slab in our DFT code, 7 runs (88 to 280 atoms): 85 to 487 s each on 16 vCPUs (AMD EPYC, Intel Xeon)."]}